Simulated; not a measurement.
{"formula": "CsRb2At3", "space_group": "P-3m1", "property": "relaxed structure and formation energy", "method": {"name": "r²SCAN+rVV10", "program": "our DFT code", "known_error": "On compounds with a large volume per atom in our tests, it missed measured formation enthalpies by 0.06 eV per atom and volumes by 1.7% on average."}, "notes": ["A learned potential took the relaxation's first steps, and DFT finished it. No distortion of lower symmetry was looked for, except any that an order of spins or orbitals brings, so the crystal may be unstable against one.", "The values with spin–orbit coupling rest on a further run, with no atom moved. All the others leave it out. In our tests on six compounds, our DFT code and VASP differed by 0.01 eV per atom on average in the coupling's effect on the formation energy.", "The hull is built from a list of measured and predicted phases of these elements, in the same method. Most of those were relaxed by a learned potential and then loosely by DFT, which in a few left the potential's cell as it was.", "A label such as At1 counts that element's sites, in the structure's order.", "The formation energy is relative to bcc Cs, bcc Rb and solid At₂ (a calculated form, as the solid has never been made).", "Our list of phases has no other structure of this formula, so none was compared.", "Nearly all the compounds of At from which the hull is built are copies of like elements' compounds, so a missing competing phase is likelier than usual.", "Spin–orbit coupling, left out unless a result names it, is strong in At. In our r²SCAN tests it raised four astatides' formation energies by 0.2 eV per At atom, lowered KAtF₄'s by as much, and narrowed the astatides' gaps by up to 0.9 eV.", "Astatine has no stable isotope, so this crystal is radioactive.", "The gap in r²SCAN+rVV10 is typically 20 to 30% too narrow, by our tests.", "With spin–orbit coupling a gap in r²SCAN+rVV10 is usually too narrow, so it needn't be nearer the real one than the gap without."], "structure": {"cell": {"a": 5.36, "c": 13.176}, "sites": [["Cs", "1a", 0, 0, 0], ["Rb", "2d", "1/3", "2/3", 0.3397], ["At", "1b", 0, 0, 0.5], ["At", "2d", "1/3", "2/3", 0.8204]], "relaxed_in": "r²SCAN+rVV10", "before_relaxation": {"source": "a guess, made by putting other elements into another crystal's structure, with its cell estimated from like compounds, by learned potentials and a fit to DFT's volumes", "space_group": "P-3m1", "cell": {"a": 5.477, "c": 13.397}, "sites": [["Cs", "1a", 0, 0, 0], ["Rb", "2d", "1/3", "2/3", 0.3388], ["At", "1b", 0, 0, 0.5], ["At", "2d", "1/3", "2/3", 0.8165]]}}, "values": {"formation_energy_eV_per_atom": -1.532, "energy_above_hull_meV_per_atom": 16, "band_gap_eV": 3.56, "gap_is_direct": true, "least_direct_gap_eV": 3.56, "density_g_per_cm3": 4.73, "volume_Å3_per_atom": 54.63, "magnetic_order": "none", "formation_energy_with_spin_orbit_eV_per_atom": -1.421, "band_gap_with_spin_orbit_eV": 2.74, "least_direct_gap_with_spin_orbit_eV": 2.74, "dimensions_of_bonding": 3, "is_polar": false, "nearest_neighbours_Å": {"Rb–At": 3.74, "Cs–At": 3.9}, "neighbours": {"Cs": "6 At at 3.90 Å [CsAt₆ octahedron, angles 87 to 93°]", "Rb": "6 At (3 at 3.74 and 3 at 3.75 Å) [RbAt₆ octahedron]", "At1": "6 Rb at 3.75 Å", "At2": "3 Rb at 3.74 Å and 3 Cs at 3.90 Å"}, "lowest_mixture_of_other_formulas": [{"formula": "RbAt", "space_group": "Pm-3m", "share_of_atoms": 0.667, "formation_energy_eV_per_atom": -1.516, "structure_is_by_analogy": true}, {"formula": "CsAt", "space_group": "Pm-3m", "share_of_atoms": 0.333, "formation_energy_eV_per_atom": -1.614, "structure_is_by_analogy": true}], "energy_above_that_mixture_meV_per_atom": 16}, "notes_on_the_results": {"notes": ["The relaxed crystal is itself among the listed phases, one built by analogy with a form of CsRb₂I₃.", "No moments survive from a start with parallel spins.", "The band gap is direct, at Γ."]}, "run_times": {"relaxation_and_ground_state": ["The learned potential PET-MAD, first guess at the structure, which DFT may not use (6 atoms): 14 s on 4 vCPUs (Intel Xeon).", "Our DFT code, r²SCAN+rVV10 single point, 2 runs (6 atoms, 36 k-points): 13 s and 42 s (spin-polarised) on 4 vCPUs (Intel Xeon).", "Our DFT code, r²SCAN+rVV10 relaxation (6 atoms, 36 k-points, 19 steps): 3.7 min on 4 vCPUs (Intel Xeon).", "Our DFT code, r²SCAN+rVV10 relaxation (6 atoms, 144 k-points, 3 steps): 21 s on 16 vCPUs (Intel Xeon).", "Our DFT code, r²SCAN+rVV10 single point with band energies, 2 runs (6 atoms, 36 k-points): 14 s (bands at 3 k-points) and 36 s (bands at 51 k-points) on 4 vCPUs (Intel Xeon).", "Our DFT code, r²SCAN+rVV10+SOC single point with band energies, 2 runs (6 atoms, 36 k-points): 27 s (bands at 7 k-points) and 42 s (with a search for the band edges over many further k-points) on 16 vCPUs.", "Together these used 47 vCPU-minutes."]}}